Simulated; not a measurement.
{"formula": "Hf2TaRu5Si2", "space_group": "P4/mbm", "property": "orbital make-up of the electronic states", "method": {"name": "r²SCAN, with Löwdin's projections of the states", "program": "our DFT code", "known_error": "In our tests on 61 crystals, our DFT code and VASP agreed within 0.05 eV on a centre and 1 point on a share nine times in ten, but another choice of orbitals often changes a share by 10 to 60% of itself, and typically moves a centre by 0.1 eV, or by 0.3 for an early metal's d and 0.7 for a metal's p."}, "notes": ["Our DFT code projects the states on free atoms' orbitals, made orthogonal by Löwdin's method, and our own script averages over energy, so counts and shares are approximate.", "A shell's centre is the mean energy of the middle 80% of its filled states, over all its element's atoms, and its marks are the means around their 10% and 90% points. Its count includes its share of the bonds, so a formally empty shell has one too.", "Energies are from the Fermi level, and states are counted down to −12 eV, or −17 for Hf 5d, Ta 5d and Si 3p. A shell may have gaps between its marks, so its centre is a mean and needn't be a level. Weight in a distant band can pull a mark far out, and the centre too.", "Densities of states are of both spins, and are converged to about 5%, except beside narrow peaks and in dips. Those at the Fermi level are averaged over about 0.1 eV, so beside a steep edge they take in its tail.", "The rest of the states lies in shells that aren't named, such as most elements' outer s, or in no orbital, as between the atoms. Most metals' empty p shells aren't projected on, so their neighbours' counts and shares take in part of that weight.", "These states are calculated without spin–orbit coupling, which would split Hf 5d and Ta 5d."], "values": {"filled_shells": {"Hf 5d": {"electrons_per_atom": 2.8, "centre_eV": -3.12, "lower_mark_eV": -6.3, "upper_mark_eV": -1.3}, "Ta 5d": {"electrons_per_atom": 3.7, "centre_eV": -3.38, "lower_mark_eV": -5.3, "upper_mark_eV": -1.6}, "Ru 4d": {"electrons_per_atom": 7.4, "centre_eV": -3.19, "lower_mark_eV": -5.6, "upper_mark_eV": -1.3}, "Si 3p": {"electrons_per_atom": 2.7, "centre_eV": -5.01, "lower_mark_eV": -6.9, "upper_mark_eV": -2.0}}, "states_at_the_fermi_level_per_eV_per_atom": 0.35, "mean_states_per_eV_per_atom_in_ranges_from_the_fermi_level": {"−1.5 to 0 eV": 0.46, "−0.3 to 0 eV": 0.26, "0 to 0.3 eV": 0.4, "0 to 1.5 eV": 0.79}, "shares_at_the_fermi_level_percent": {"Ru 4d": 68, "Hf 5d": 12, "Ta 5d": 5, "Si 3p": 5, "the rest": 11}, "states_at_the_fermi_level_per_eV_per_atom_of_its_element": {"Hf 5d": 0.21, "Ta 5d": 0.17, "Ru 4d": 0.47, "Si 3p": 0.08}}, "structure": {"cell": {"a": 9.606, "c": 3.308}, "sites": [["Hf", "4g", 0.1735, 0.6735, 0], ["Ta", "2a", 0, 0, 0], ["Ru", "2c", 0, 0.5, 0.5], ["Ru", "8j", 0.071, 0.2088, 0.5], ["Si", "4g", 0.3761, 0.8761, 0]], "relaxed_in": "r²SCAN", "starting_structure": "a guess, made by putting other elements into another crystal's structure, and relaxing or resizing it with learned potentials"}, "ground_state": {"method": "r²SCAN", "program": "our DFT code", "energy_above_hull_meV_per_atom": 0, "magnetic_order": "none"}, "notes_on_the_results": {"notes": ["Within 1.5 eV of the Fermi level the density of states, per eV and atom and averaged over about 0.1 eV, is highest (1.27) at +1.40 eV. Within 1.5 eV of the Fermi level it is lowest (0.13) at −0.40 eV."]}, "run_times": {"this_property": ["Our DFT code, r²SCAN single point with density of states (20 atoms, 176 k-points, 980-point k-mesh for the density of states): 76 s on 16 vCPUs (Intel Xeon)."]}}